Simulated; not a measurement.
{"series": "Reactions of Si(CH3)2(N(CH3)2)2, by its Si–N(CH3)2, at models of a dielectric's sites", "what_changes": "the site", "about": "These values are gathered from the members' own records, and the series may have further members that aren't given here. A pair of members is compared in the methods that have both. The methods disagree on it if two put it in opposite orders, each by more than any stated margin, and it's otherwise too close to tell if one is within that margin. Signs are counted likewise. A percentage is null where the mean size is within the margin. Agreement between methods doesn't show that they're right.", "quantities": [{"quantity": "the reaction's enthalpy at 298 K, in kJ/mol", "methods_and_checks": ["Single points in def2-TZVPD in PySCF, on ωB97X-D3(BJ) structures (or in a few cases ωB97X-V's) that the learned potential OrbMol-v2 proposed, with harmonic thermal terms. Each is one reaction of free molecules in the gas, which was listed by rule, and the pair may react faster in another way. Against measurements on small molecules, ωB97M-V missed three of our five marks. Its reaction enthalpies are off by 7 kJ/mol on average (8%) in 27 cases with no transition metal, which passed, and by 20 (24%) in 14 with one, which missed. Its 16 rates of abstraction are off threefold on average, which passed. Its 12 other rates are off twentyfold, and their changes between like cases by 106%, which missed. The worst are its only two of transition metals: Ti(NMe2)4 with NH3 is ten million times too slow, for no known reason, and Fe(CO)4 with H2, which changes spin, 20,000 times too fast. Its 20 activation energies are off by 7 kJ/mol (42%), which missed. In that order CCSD(T), which lacks that Ti case, is off by 6%, 16%, elevenfold, eightfold and 21%. Four more cases have no calculated rate. Nearly all the rates are of silanes and germanes, and none is of Mo, W, Ru, Rh or Ir, nor of an exchange between centres, a silylation, an addition to an oxo or a transfer of O. The second reactant is a small molecule that stands for one site of a surface, and its other groups only cap the bonds that would go on into the solid. It's free in the gas, so it lacks the solid's stiffness, crowding and neighbouring sites, and a cap that bends round and binds can set a value or a trend. Each molecule is taken as a monomer, though some dimerise, as many of Al's do. No site's model was checked against a measurement on a surface. So a small difference between two sites may be chance."], "members": [{"member": "a carbosilane ring of two Si (a low-k SiOCH, as cyclo[CH2SiH2CH2SiH2]), at its Si–C: Si(CH3)2(N(CH3)2)2 + cyclo[CH2SiH2CH2SiH2] → Si(CH3)2(N(CH3)2)(CH2SiH2CH2SiH2N(CH3)2)", "ωB97M-V": -86.1, "PW6B95-D3(BJ)": -79.5, "PBE0-D3(BJ)": -85.3, "r²SCAN-D4": -82.7}, {"member": "a chloride (silica, as SiCl(OSiH3)3), at its Si–Cl: Si(CH3)2(N(CH3)2)2 + SiCl(OSiH3)3 → SiCl(CH3)2(N(CH3)2) + Si(OSiH3)3(N(CH3)2)", "note": "Its own record has doubts.", "ωB97M-V": -26.8, "PW6B95-D3(BJ)": -27.1, "PBE0-D3(BJ)": -27.3, "r²SCAN-D4": -26.4}, {"member": "a fluoride (silica, as SiF(OSiH3)3), at its Si–F: Si(CH3)2(N(CH3)2)2 + SiF(OSiH3)3 → SiF(CH3)2(N(CH3)2) + Si(OSiH3)3(N(CH3)2)", "ωB97M-V": -17.0, "PW6B95-D3(BJ)": -16.4, "PBE0-D3(BJ)": -16.0, "r²SCAN-D4": -16.2}, {"member": "a geminal silanol (silica, as Si(OH)2(OSiH3)2), at its H–OSi(OH)(OSiH3)2: Si(CH3)2(N(CH3)2)2 + Si(OH)2(OSiH3)2 → Si(CH3)2(N(CH3)2)(OSi(OH)(OSiH3)2) + HN(CH3)2", "note": "Its own record has doubts.", "ωB97M-V": -79.9, "PW6B95-D3(BJ)": -84.1, "PBE0-D3(BJ)": -76.7, "r²SCAN-D4": -80.0}, {"member": "a hydride (silica, as SiH(OSiH3)3), at its H–Si(OSiH3)3: Si(CH3)2(N(CH3)2)2 + SiH(OSiH3)3 → Si(CH3)2(N(CH3)2)(Si(OSiH3)3) + HN(CH3)2", "ωB97M-V": 81.3, "PW6B95-D3(BJ)": 71.0, "PBE0-D3(BJ)": 63.1, "r²SCAN-D4": 74.3}, {"member": "a hydride (silica, as SiH(OSiH3)3), at its Si–H: Si(CH3)2(N(CH3)2)2 + SiH(OSiH3)3 → SiH(CH3)2(N(CH3)2) + Si(OSiH3)3(N(CH3)2)", "ωB97M-V": -6.6, "PW6B95-D3(BJ)": -5.4, "PBE0-D3(BJ)": -7.9, "r²SCAN-D4": -8.9}, {"member": "a hydride on nitride (silicon nitride, as SiH(NH2)3), at its Si–H: Si(CH3)2(N(CH3)2)2 + SiH(NH2)3 → SiH(CH3)2(N(CH3)2) + Si(NH2)3(N(CH3)2)", "ωB97M-V": -0.7, "PW6B95-D3(BJ)": -0.7, "PBE0-D3(BJ)": -1.2, "r²SCAN-D4": -1.6}, {"member": "a lone silanol (silica, as Si(OH)(OSiH3)3), at its H–OSi(OSiH3)3: Si(CH3)2(N(CH3)2)2 + Si(OH)(OSiH3)3 → Si(CH3)2(N(CH3)2)(OSi(OSiH3)3) + HN(CH3)2", "note": "Its own record has doubts.", "ωB97M-V": -83.3, "PW6B95-D3(BJ)": -89.8, "PBE0-D3(BJ)": -80.0, "r²SCAN-D4": -82.8}, {"member": "a lone silanol (silica, as Si(OH)(OSiH3)3), at its Si–OH: Si(CH3)2(N(CH3)2)2 + Si(OH)(OSiH3)3 → Si(OH)(CH3)2(N(CH3)2) + Si(OSiH3)3(N(CH3)2)", "ωB97M-V": -4.9, "PW6B95-D3(BJ)": -5.4, "PBE0-D3(BJ)": -5.0, "r²SCAN-D4": -4.9}, {"member": "a lone silanol, in its smallest model (silica, as SiH3OH), at its H–OSiH3: Si(CH3)2(N(CH3)2)2 + SiH3OH → Si(CH3)2(OSiH3)(N(CH3)2) + HN(CH3)2", "note": "Its own record has doubts.", "ωB97M-V": -66.2, "PW6B95-D3(BJ)": -68.6, "PBE0-D3(BJ)": -64.1, "r²SCAN-D4": -68.3}, {"member": "a methoxy group (silica, as Si(OCH3)(OSiH3)3), at its C–OSi(OSiH3)3: Si(CH3)2(N(CH3)2)2 + Si(OCH3)(OSiH3)3 → Si(CH3)2(N(CH3)2)(OSi(OSiH3)3) + N(CH3)3", "ωB97M-V": -122.4, "PW6B95-D3(BJ)": -125.2, "PBE0-D3(BJ)": -118.9, "r²SCAN-D4": -122.4}, {"member": "a methoxy group (silica, as Si(OCH3)(OSiH3)3), at its Si–OCH3: Si(CH3)2(N(CH3)2)2 + Si(OCH3)(OSiH3)3 → Si(CH3)2(OCH3)(N(CH3)2) + Si(OSiH3)3(N(CH3)2)", "note": "Its own record has doubts.", "ωB97M-V": -5.6, "PW6B95-D3(BJ)": -5.9, "PBE0-D3(BJ)": -5.6, "r²SCAN-D4": -5.3}, {"member": "a methyl (a low-k SiOCH, as Si(CH3)(OSiH3)3), at its Si–CH3: Si(CH3)2(N(CH3)2)2 + Si(CH3)(OSiH3)3 → Si(CH3)3(N(CH3)2) + Si(OSiH3)3(N(CH3)2)", "ωB97M-V": 4.8, "PW6B95-D3(BJ)": 7.0, "PBE0-D3(BJ)": 4.5, "r²SCAN-D4": 3.8}, {"member": "a pair of neighbouring silanols (silica, as HOSiH2OSiH2OH), at its H–OSiH2OSiH2OH: Si(CH3)2(N(CH3)2)2 + HOSiH2OSiH2OH → Si(CH3)2(N(CH3)2)(OSiH2OSiH2OH) + HN(CH3)2", "note": "Its own record has doubts.", "ωB97M-V": -93.1, "PW6B95-D3(BJ)": -93.5, "PBE0-D3(BJ)": -94.6, "r²SCAN-D4": -99.6}, {"member": "a phenolic hydroxyl (an oxidised carbon mask, or a resist, as C6H5OH), at its H–OC6H5: Si(CH3)2(N(CH3)2)2 + C6H5OH → Si(CH3)2(OC6H5)(N(CH3)2) + HN(CH3)2", "note": "Its own record has doubts.", "ωB97M-V": -51.5, "PW6B95-D3(BJ)": -51.2, "PBE0-D3(BJ)": -46.6, "r²SCAN-D4": -50.1}, {"member": "a silanol beside a fluoride (silica, as SiF(OH)(OSiH3)2), at its H–OSiF(OSiH3)2: Si(CH3)2(N(CH3)2)2 + SiF(OH)(OSiH3)2 → Si(CH3)2(N(CH3)2)(OSiF(OSiH3)2) + HN(CH3)2", "note": "Its own record has doubts.", "ωB97M-V": -81.6, "PW6B95-D3(BJ)": -85.6, "PBE0-D3(BJ)": -78.2, "r²SCAN-D4": -82.0}, {"member": "a silanol beside a methyl (a low-k SiOCH, as Si(OH)(CH3)(OSiH3)2), at its H–OSi(CH3)(OSiH3)2: Si(CH3)2(N(CH3)2)2 + Si(OH)(CH3)(OSiH3)2 → Si(CH3)(OSiH3)2(OSi(CH3)2(N(CH3)2)) + HN(CH3)2", "note": "Its own record has doubts.", "ωB97M-V": -82.4, "PW6B95-D3(BJ)": -88.6, "PBE0-D3(BJ)": -78.6, "r²SCAN-D4": -81.8}, {"member": "a silanol on nitride (silicon nitride, as Si(OH)(NH2)3), at its H–OSi(NH2)3: Si(CH3)2(N(CH3)2)2 + Si(OH)(NH2)3 → Si(CH3)2(N(CH3)2)(OSi(NH2)3) + HN(CH3)2", "note": "Its own record has doubts.", "ωB97M-V": -68.1, "PW6B95-D3(BJ)": -69.6, "PBE0-D3(BJ)": -66.1, "r²SCAN-D4": -70.2}, {"member": "a silanone, which is an Si=O (silica, as Si(O)(OSiH3)2), at its Si–O: Si(CH3)2(N(CH3)2)2 + Si(O)(OSiH3)2 → Si(CH3)2(N(CH3)2)(OSi(OSiH3)2(N(CH3)2))", "ωB97M-V": -341.0, "PW6B95-D3(BJ)": -339.4, "PBE0-D3(BJ)": -339.4, "r²SCAN-D4": -335.6}, {"member": "a silazane ring of two Si (silicon nitride, as cyclo[NHSiH2NHSiH2]), at its H–cyclo[NSiH2NHSiH2]: Si(CH3)2(N(CH3)2)2 + cyclo[NHSiH2NHSiH2] → Si(CH3)2(N(CH3)2)(cyclo[NSiH2NHSiH2]) + HN(CH3)2", "note": "Its own record has doubts.", "ωB97M-V": -26.4, "PW6B95-D3(BJ)": -28.8, "PBE0-D3(BJ)": -29.1, "r²SCAN-D4": -28.2}, {"member": "a silazane ring of two Si (silicon nitride, as cyclo[NHSiH2NHSiH2]), at its Si–N: Si(CH3)2(N(CH3)2)2 + cyclo[NHSiH2NHSiH2] → Si(CH3)2(N(CH3)2)(NHSiH2NHSiH2N(CH3)2)", "note": "Its own record has doubts.", "ωB97M-V": -115.7, "PW6B95-D3(BJ)": -110.7, "PBE0-D3(BJ)": -115.0, "r²SCAN-D4": -115.3}, {"member": "a siloxane ring of four Si (silica, as cyclo[OSiH2OSiH2OSiH2OSiH2]), at its Si–O: Si(CH3)2(N(CH3)2)2 + cyclo[OSiH2OSiH2OSiH2OSiH2] → Si(CH3)2(N(CH3)2)(OSiH2OSiH2OSiH2OSiH2N(CH3)2)", "note": "Its own record has doubts.", "ωB97M-V": -37.8, "PW6B95-D3(BJ)": -46.1, "PBE0-D3(BJ)": -36.0, "r²SCAN-D4": -34.2}, {"member": "a siloxane ring of three Si (silica, as cyclo[OSiH2OSiH2OSiH2]), at its Si–O: Si(CH3)2(N(CH3)2)2 + cyclo[OSiH2OSiH2OSiH2] → Si(CH3)2(N(CH3)2)(OSiH2OSiH2OSiH2N(CH3)2)", "ωB97M-V": -55.4, "PW6B95-D3(BJ)": -58.6, "PBE0-D3(BJ)": -56.1, "r²SCAN-D4": -53.6}, {"member": "a siloxane ring of two Si (silica, as cyclo[OSiH2OSiH2]), at its Si–O: Si(CH3)2(N(CH3)2)2 + cyclo[OSiH2OSiH2] → Si(CH3)2(N(CH3)2)(OSiH2OSiH2N(CH3)2)", "note": "Its own record has doubts.", "ωB97M-V": -163.7, "PW6B95-D3(BJ)": -161.0, "PBE0-D3(BJ)": -162.1, "r²SCAN-D4": -163.8}, {"member": "an amino group (silicon nitride, as Si(NH2)4), at its H–NHSi(NH2)3: Si(CH3)2(N(CH3)2)2 + Si(NH2)4 → Si(CH3)2(N(CH3)2)(NHSi(NH2)3) + HN(CH3)2", "ωB97M-V": -15.5, "PW6B95-D3(BJ)": -16.1, "PBE0-D3(BJ)": -17.0, "r²SCAN-D4": -16.0}, {"member": "an amino group (silicon nitride, as Si(NH2)4), at its Si–NH2: Si(CH3)2(N(CH3)2)2 + Si(NH2)4 → Si(CH3)2(NH2)(N(CH3)2) + Si(NH2)3(N(CH3)2)", "note": "Its own record has doubts.", "ωB97M-V": 5.7, "PW6B95-D3(BJ)": 5.3, "PBE0-D3(BJ)": 5.6, "r²SCAN-D4": 5.8}, {"member": "an amino group on oxide (silicon oxynitride, as Si(NH2)(OSiH3)3), at its H–NHSi(OSiH3)3: Si(CH3)2(N(CH3)2)2 + Si(NH2)(OSiH3)3 → Si(CH3)2(N(CH3)2)(NHSi(OSiH3)3) + HN(CH3)2", "ωB97M-V": -29.2, "PW6B95-D3(BJ)": -34.0, "PBE0-D3(BJ)": -28.6, "r²SCAN-D4": -27.4}, {"member": "an amino group on oxide (silicon oxynitride, as Si(NH2)(OSiH3)3), at its Si–NH2: Si(CH3)2(N(CH3)2)2 + Si(NH2)(OSiH3)3 → Si(CH3)2(NH2)(N(CH3)2) + Si(OSiH3)3(N(CH3)2)", "note": "Its own record has doubts.", "ωB97M-V": -0.3, "PW6B95-D3(BJ)": -0.8, "PBE0-D3(BJ)": -0.3, "r²SCAN-D4": -0.5}, {"member": "an imide bridge (silicon nitride, as SiH3NHSiH3), at its H–N(SiH3)2: Si(CH3)2(N(CH3)2)2 + SiH3NHSiH3 → Si(CH3)2(N(CH3)2)(N(SiH3)2) + HN(CH3)2", "ωB97M-V": -21.3, "PW6B95-D3(BJ)": -24.7, "PBE0-D3(BJ)": -22.8, "r²SCAN-D4": -20.9}, {"member": "an oxygen vacancy, which is an Si–Si bond (silica, as Si(OH)3(Si(OH)3)), at its Si–Si(OH)3: Si(CH3)2(N(CH3)2)2 + Si(OH)3(Si(OH)3) → Si(CH3)2(N(CH3)2)(Si(OH)3) + Si(OH)3(N(CH3)2)", "note": "Its own record has doubts.", "ωB97M-V": -6.7, "PW6B95-D3(BJ)": -7.1, "PBE0-D3(BJ)": -7.7, "r²SCAN-D4": -7.0}, {"member": "boron's hydroxyl (silica, as B(OH)(OSiH3)2), at its H–OB(OSiH3)2: Si(CH3)2(N(CH3)2)2 + B(OH)(OSiH3)2 → Si(CH3)2(N(CH3)2)(OB(OSiH3)2) + HN(CH3)2", "note": "Its own record has doubts.", "ωB97M-V": -59.3, "PW6B95-D3(BJ)": -60.7, "PBE0-D3(BJ)": -55.5, "r²SCAN-D4": -60.4}], "agreement": {"margin": 4.0, "all methods": {"on_each_member's_sign": {"agree": 28, "disagree": 0, "too_close_to_tell": 3}, "on_each_pair's_order": {"agree": 435, "disagree": 4, "too_close_to_tell": 26}}, "PW6B95-D3(BJ) against ωB97M-V": {"on_each_member's_sign": {"agree": 29, "disagree": 0, "too_close_to_tell": 2}, "on_each_pair's_order": {"agree": 438, "disagree": 2, "too_close_to_tell": 25}, "mean_difference": -1.44, "mean_absolute_difference_as_percent_of_the_mean_size": 4.6, "mean_absolute_difference_in_changes_between_members_as_percent_of_their_mean_size": 5.6}, "PBE0-D3(BJ) against ωB97M-V": {"on_each_member's_sign": {"agree": 29, "disagree": 0, "too_close_to_tell": 2}, "on_each_pair's_order": {"agree": 440, "disagree": 0, "too_close_to_tell": 25}, "mean_difference": 0.265, "mean_absolute_difference_as_percent_of_the_mean_size": 3.7, "mean_absolute_difference_in_changes_between_members_as_percent_of_their_mean_size": 4.8}, "r²SCAN-D4 against ωB97M-V": {"on_each_member's_sign": {"agree": 28, "disagree": 0, "too_close_to_tell": 3}, "on_each_pair's_order": {"agree": 438, "disagree": 0, "too_close_to_tell": 27}, "mean_difference": -0.177, "mean_absolute_difference_as_percent_of_the_mean_size": 2.6, "mean_absolute_difference_in_changes_between_members_as_percent_of_their_mean_size": 3.5}}}, {"quantity": "the enthalpy of the fastest path's highest saddle over the free reactants at 298 K, in kJ/mol", "methods_and_checks": ["Single points in def2-TZVPD in PySCF, on ωB97X-D3(BJ) structures (or in a few cases ωB97X-V's) that the learned potential OrbMol-v2 proposed, with harmonic thermal terms. Each is one reaction of free molecules in the gas, which was listed by rule, and the pair may react faster in another way. Against measurements on small molecules, ωB97M-V missed three of our five marks. Its reaction enthalpies are off by 7 kJ/mol on average (8%) in 27 cases with no transition metal, which passed, and by 20 (24%) in 14 with one, which missed. Its 16 rates of abstraction are off threefold on average, which passed. Its 12 other rates are off twentyfold, and their changes between like cases by 106%, which missed. The worst are its only two of transition metals: Ti(NMe2)4 with NH3 is ten million times too slow, for no known reason, and Fe(CO)4 with H2, which changes spin, 20,000 times too fast. Its 20 activation energies are off by 7 kJ/mol (42%), which missed. In that order CCSD(T), which lacks that Ti case, is off by 6%, 16%, elevenfold, eightfold and 21%. Four more cases have no calculated rate. Nearly all the rates are of silanes and germanes, and none is of Mo, W, Ru, Rh or Ir, nor of an exchange between centres, a silylation, an addition to an oxo or a transfer of O. The second reactant is a small molecule that stands for one site of a surface, and its other groups only cap the bonds that would go on into the solid. It's free in the gas, so it lacks the solid's stiffness, crowding and neighbouring sites, and a cap that bends round and binds can set a value or a trend. Each molecule is taken as a monomer, though some dimerise, as many of Al's do. No site's model was checked against a measurement on a surface. So a small difference between two sites may be chance."], "members": [{"member": "a carbosilane ring of two Si (a low-k SiOCH, as cyclo[CH2SiH2CH2SiH2]), at its Si–C: Si(CH3)2(N(CH3)2)2 + cyclo[CH2SiH2CH2SiH2] → Si(CH3)2(N(CH3)2)(CH2SiH2CH2SiH2N(CH3)2)", "ωB97M-V": 142.3, "PW6B95-D3(BJ)": 139.3, "PBE0-D3(BJ)": 145.7, "r²SCAN-D4": 149.8}, {"member": "a chloride (silica, as SiCl(OSiH3)3), at its Si–Cl: Si(CH3)2(N(CH3)2)2 + SiCl(OSiH3)3 → SiCl(CH3)2(N(CH3)2) + Si(OSiH3)3(N(CH3)2)", "note": "Its own record has doubts.", "ωB97M-V": 77.4, "PW6B95-D3(BJ)": 72.7, "PBE0-D3(BJ)": 85.3, "r²SCAN-D4": 85.6}, {"member": "a fluoride (silica, as SiF(OSiH3)3), at its Si–F: Si(CH3)2(N(CH3)2)2 + SiF(OSiH3)3 → SiF(CH3)2(N(CH3)2) + Si(OSiH3)3(N(CH3)2)", "ωB97M-V": 57.9, "PW6B95-D3(BJ)": 58.0, "PBE0-D3(BJ)": 69.1, "r²SCAN-D4": 63.5}, {"member": "a geminal silanol (silica, as Si(OH)2(OSiH3)2), at its H–OSi(OH)(OSiH3)2: Si(CH3)2(N(CH3)2)2 + Si(OH)2(OSiH3)2 → Si(CH3)2(N(CH3)2)(OSi(OH)(OSiH3)2) + HN(CH3)2", "note": "Its own record has doubts.", "ωB97M-V": 17.8, "PW6B95-D3(BJ)": 17.7, "PBE0-D3(BJ)": 21.8, "r²SCAN-D4": 20.4}, {"member": "a hydride (silica, as SiH(OSiH3)3), at its H–Si(OSiH3)3: Si(CH3)2(N(CH3)2)2 + SiH(OSiH3)3 → Si(CH3)2(N(CH3)2)(Si(OSiH3)3) + HN(CH3)2", "ωB97M-V": 184.1, "PW6B95-D3(BJ)": 180.8, "PBE0-D3(BJ)": 174.6, "r²SCAN-D4": 186.0}, {"member": "a hydride (silica, as SiH(OSiH3)3), at its Si–H: Si(CH3)2(N(CH3)2)2 + SiH(OSiH3)3 → SiH(CH3)2(N(CH3)2) + Si(OSiH3)3(N(CH3)2)", "ωB97M-V": 92.8, "PW6B95-D3(BJ)": 88.2, "PBE0-D3(BJ)": 87.1, "r²SCAN-D4": 89.7}, {"member": "a hydride on nitride (silicon nitride, as SiH(NH2)3), at its Si–H: Si(CH3)2(N(CH3)2)2 + SiH(NH2)3 → SiH(CH3)2(N(CH3)2) + Si(NH2)3(N(CH3)2)", "ωB97M-V": 87.0, "PW6B95-D3(BJ)": 83.7, "PBE0-D3(BJ)": 83.3, "r²SCAN-D4": 85.9}, {"member": "a lone silanol (silica, as Si(OH)(OSiH3)3), at its H–OSi(OSiH3)3: Si(CH3)2(N(CH3)2)2 + Si(OH)(OSiH3)3 → Si(CH3)2(N(CH3)2)(OSi(OSiH3)3) + HN(CH3)2", "note": "Its own record has doubts.", "ωB97M-V": 14.8, "PW6B95-D3(BJ)": 14.1, "PBE0-D3(BJ)": 18.9, "r²SCAN-D4": 17.3}, {"member": "a lone silanol (silica, as Si(OH)(OSiH3)3), at its Si–OH: Si(CH3)2(N(CH3)2)2 + Si(OH)(OSiH3)3 → Si(OH)(CH3)2(N(CH3)2) + Si(OSiH3)3(N(CH3)2)", "ωB97M-V": 63.7, "PW6B95-D3(BJ)": 60.5, "PBE0-D3(BJ)": 69.4, "r²SCAN-D4": 70.9}, {"member": "a lone silanol, in its smallest model (silica, as SiH3OH), at its H–OSiH3: Si(CH3)2(N(CH3)2)2 + SiH3OH → Si(CH3)2(OSiH3)(N(CH3)2) + HN(CH3)2", "note": "Its own record has doubts.", "ωB97M-V": 41.5, "PW6B95-D3(BJ)": 42.6, "PBE0-D3(BJ)": 41.9, "r²SCAN-D4": 38.9}, {"member": "a methoxy group (silica, as Si(OCH3)(OSiH3)3), at its C–OSi(OSiH3)3: Si(CH3)2(N(CH3)2)2 + Si(OCH3)(OSiH3)3 → Si(CH3)2(N(CH3)2)(OSi(OSiH3)3) + N(CH3)3", "ωB97M-V": 258.7, "PW6B95-D3(BJ)": 253.1, "PBE0-D3(BJ)": 264.2, "r²SCAN-D4": 241.5}, {"member": "a methoxy group (silica, as Si(OCH3)(OSiH3)3), at its Si–OCH3: Si(CH3)2(N(CH3)2)2 + Si(OCH3)(OSiH3)3 → Si(CH3)2(OCH3)(N(CH3)2) + Si(OSiH3)3(N(CH3)2)", "note": "Its own record has doubts.", "ωB97M-V": 62.1, "PW6B95-D3(BJ)": 59.0, "PBE0-D3(BJ)": 70.3, "r²SCAN-D4": 72.1}, {"member": "a methyl (a low-k SiOCH, as Si(CH3)(OSiH3)3), at its Si–CH3: Si(CH3)2(N(CH3)2)2 + Si(CH3)(OSiH3)3 → Si(CH3)3(N(CH3)2) + Si(OSiH3)3(N(CH3)2)", "ωB97M-V": 219.7, "PW6B95-D3(BJ)": 214.8, "PBE0-D3(BJ)": 226.0, "r²SCAN-D4": 228.3}, {"member": "a pair of neighbouring silanols (silica, as HOSiH2OSiH2OH), at its H–OSiH2OSiH2OH, by way of its other OH: Si(CH3)2(N(CH3)2)2 + HOSiH2OSiH2OH → Si(CH3)2(N(CH3)2)(OSiH2OSiH2OH) + HN(CH3)2", "note": "Only paths on which the neighbouring OH passes the proton on were sought here, and the direct one may be lower. The highest saddle is also held by another of the model's groups (N–Si 2.18 Å, order 0.41). Unless that is a neighbouring group of the site itself, a surface may not offer it, so the saddle may lie too low. Its own record has other doubts.", "ωB97M-V": 62.0, "PW6B95-D3(BJ)": 63.1, "PBE0-D3(BJ)": 55.5, "r²SCAN-D4": 51.4}, {"member": "a pair of neighbouring silanols (silica, as HOSiH2OSiH2OH), at its H–OSiH2OSiH2OH: Si(CH3)2(N(CH3)2)2 + HOSiH2OSiH2OH → Si(CH3)2(N(CH3)2)(OSiH2OSiH2OH) + HN(CH3)2", "note": "The proton passes straight from the first OH. Its own record has other doubts.", "ωB97M-V": 19.5, "PW6B95-D3(BJ)": 20.0, "PBE0-D3(BJ)": 21.3, "r²SCAN-D4": 18.8}, {"member": "a phenolic hydroxyl (an oxidised carbon mask, or a resist, as C6H5OH), at its H–OC6H5: Si(CH3)2(N(CH3)2)2 + C6H5OH → Si(CH3)2(OC6H5)(N(CH3)2) + HN(CH3)2", "note": "Its own record has doubts.", "ωB97M-V": 44.3, "PW6B95-D3(BJ)": 45.3, "PBE0-D3(BJ)": 45.7, "r²SCAN-D4": 42.3}, {"member": "a silanol beside a fluoride (silica, as SiF(OH)(OSiH3)2), at its H–OSiF(OSiH3)2: Si(CH3)2(N(CH3)2)2 + SiF(OH)(OSiH3)2 → Si(CH3)2(N(CH3)2)(OSiF(OSiH3)2) + HN(CH3)2", "note": "Its own record has doubts.", "ωB97M-V": 13.1, "PW6B95-D3(BJ)": 12.6, "PBE0-D3(BJ)": 17.7, "r²SCAN-D4": 15.5}, {"member": "a silanol beside a methyl (a low-k SiOCH, as Si(OH)(CH3)(OSiH3)2), at its H–OSi(CH3)(OSiH3)2: Si(CH3)2(N(CH3)2)2 + Si(OH)(CH3)(OSiH3)2 → Si(CH3)(OSiH3)2(OSi(CH3)2(N(CH3)2)) + HN(CH3)2", "note": "Its own record has doubts.", "ωB97M-V": 23.4, "PW6B95-D3(BJ)": 22.9, "PBE0-D3(BJ)": 25.9, "r²SCAN-D4": 25.7}, {"member": "a silanol on nitride (silicon nitride, as Si(OH)(NH2)3), at its H–OSi(NH2)3: Si(CH3)2(N(CH3)2)2 + Si(OH)(NH2)3 → Si(CH3)2(N(CH3)2)(OSi(NH2)3) + HN(CH3)2", "note": "Its own record has doubts.", "ωB97M-V": 52.3, "PW6B95-D3(BJ)": 53.1, "PBE0-D3(BJ)": 53.6, "r²SCAN-D4": 51.7}, {"member": "a silanone, which is an Si=O (silica, as Si(O)(OSiH3)2), at its Si–O: Si(CH3)2(N(CH3)2)2 + Si(O)(OSiH3)2 → Si(CH3)2(N(CH3)2)(OSi(OSiH3)2(N(CH3)2))", "note": "Its path has no saddle, so no barrier was found beyond the reaction's own enthalpy."}, {"member": "a silazane ring of two Si (silicon nitride, as cyclo[NHSiH2NHSiH2]), at its H–cyclo[NSiH2NHSiH2]: Si(CH3)2(N(CH3)2)2 + cyclo[NHSiH2NHSiH2] → Si(CH3)2(N(CH3)2)(cyclo[NSiH2NHSiH2]) + HN(CH3)2", "note": "Its own record has doubts.", "ωB97M-V": 110.3, "PW6B95-D3(BJ)": 109.6, "PBE0-D3(BJ)": 103.9, "r²SCAN-D4": 106.4}, {"member": "a silazane ring of two Si (silicon nitride, as cyclo[NHSiH2NHSiH2]), at its Si–N: Si(CH3)2(N(CH3)2)2 + cyclo[NHSiH2NHSiH2] → Si(CH3)2(N(CH3)2)(NHSiH2NHSiH2N(CH3)2)", "note": "Its own record has doubts.", "ωB97M-V": 40.2, "PW6B95-D3(BJ)": 39.8, "PBE0-D3(BJ)": 39.3, "r²SCAN-D4": 40.9}, {"member": "a siloxane ring of four Si (silica, as cyclo[OSiH2OSiH2OSiH2OSiH2]), at its Si–O: Si(CH3)2(N(CH3)2)2 + cyclo[OSiH2OSiH2OSiH2OSiH2] → Si(CH3)2(N(CH3)2)(OSiH2OSiH2OSiH2OSiH2N(CH3)2)", "note": "The highest saddle is also held by another of the model's groups (N–Si 2.06 Å, order 0.49). Unless that is a neighbouring group of the site itself, a surface may not offer it, so the saddle may lie too low. Its own record has other doubts.", "ωB97M-V": 76.0, "PW6B95-D3(BJ)": 70.6, "PBE0-D3(BJ)": 73.6, "r²SCAN-D4": 80.5}, {"member": "a siloxane ring of three Si (silica, as cyclo[OSiH2OSiH2OSiH2]), at its Si–O: Si(CH3)2(N(CH3)2)2 + cyclo[OSiH2OSiH2OSiH2] → Si(CH3)2(N(CH3)2)(OSiH2OSiH2OSiH2N(CH3)2)", "note": "The highest saddle is also held by another of the model's groups (N–Si 2.05 Å, order 0.50). Unless that is a neighbouring group of the site itself, a surface may not offer it, so the saddle may lie too low.", "ωB97M-V": 50.3, "PW6B95-D3(BJ)": 44.1, "PBE0-D3(BJ)": 46.8, "r²SCAN-D4": 53.9}, {"member": "a siloxane ring of two Si (silica, as cyclo[OSiH2OSiH2]), at its Si–O: Si(CH3)2(N(CH3)2)2 + cyclo[OSiH2OSiH2] → Si(CH3)2(N(CH3)2)(OSiH2OSiH2N(CH3)2)", "note": "Its own record has doubts.", "ωB97M-V": 2.4, "PW6B95-D3(BJ)": 0.2, "PBE0-D3(BJ)": 7.0, "r²SCAN-D4": 7.7}, {"member": "an amino group (silicon nitride, as Si(NH2)4), at its H–NHSi(NH2)3: Si(CH3)2(N(CH3)2)2 + Si(NH2)4 → Si(CH3)2(N(CH3)2)(NHSi(NH2)3) + HN(CH3)2", "ωB97M-V": 130.6, "PW6B95-D3(BJ)": 131.4, "PBE0-D3(BJ)": 125.7, "r²SCAN-D4": 126.7}, {"member": "an amino group (silicon nitride, as Si(NH2)4), at its Si–NH2: Si(CH3)2(N(CH3)2)2 + Si(NH2)4 → Si(CH3)2(NH2)(N(CH3)2) + Si(NH2)3(N(CH3)2)", "note": "Its own record has doubts.", "ωB97M-V": 108.1, "PW6B95-D3(BJ)": 107.3, "PBE0-D3(BJ)": 114.6, "r²SCAN-D4": 114.1}, {"member": "an amino group on oxide (silicon oxynitride, as Si(NH2)(OSiH3)3), at its H–NHSi(OSiH3)3: Si(CH3)2(N(CH3)2)2 + Si(NH2)(OSiH3)3 → Si(CH3)2(N(CH3)2)(NHSi(OSiH3)3) + HN(CH3)2", "ωB97M-V": 99.3, "PW6B95-D3(BJ)": 100.3, "PBE0-D3(BJ)": 97.9, "r²SCAN-D4": 99.3}, {"member": "an amino group on oxide (silicon oxynitride, as Si(NH2)(OSiH3)3), at its Si–NH2: Si(CH3)2(N(CH3)2)2 + Si(NH2)(OSiH3)3 → Si(CH3)2(NH2)(N(CH3)2) + Si(OSiH3)3(N(CH3)2)", "note": "Its own record has doubts.", "ωB97M-V": 89.3, "PW6B95-D3(BJ)": 84.2, "PBE0-D3(BJ)": 88.1, "r²SCAN-D4": 91.6}, {"member": "an imide bridge (silicon nitride, as SiH3NHSiH3), at its H–N(SiH3)2: Si(CH3)2(N(CH3)2)2 + SiH3NHSiH3 → Si(CH3)2(N(CH3)2)(N(SiH3)2) + HN(CH3)2", "ωB97M-V": 100.4, "PW6B95-D3(BJ)": 95.2, "PBE0-D3(BJ)": 98.3, "r²SCAN-D4": 101.5}, {"member": "boron's hydroxyl (silica, as B(OH)(OSiH3)2), at its H–OB(OSiH3)2: Si(CH3)2(N(CH3)2)2 + B(OH)(OSiH3)2 → Si(CH3)2(N(CH3)2)(OB(OSiH3)2) + HN(CH3)2", "note": "Its own record has doubts.", "ωB97M-V": 39.1, "PW6B95-D3(BJ)": 41.8, "PBE0-D3(BJ)": 45.8, "r²SCAN-D4": 40.7}], "agreement": {"margin": 4.0, "all methods": {"on_each_member's_sign": {"agree": 29, "disagree": 0, "too_close_to_tell": 1}, "on_each_pair's_order": {"agree": 401, "disagree": 2, "too_close_to_tell": 32}}, "PW6B95-D3(BJ) against ωB97M-V": {"on_each_member's_sign": {"agree": 29, "disagree": 0, "too_close_to_tell": 1}, "on_each_pair's_order": {"agree": 412, "disagree": 0, "too_close_to_tell": 23}, "mean_difference": -1.81, "mean_absolute_difference_as_percent_of_the_mean_size": 3.0, "mean_absolute_difference_in_changes_between_members_as_percent_of_their_mean_size": 4.6}, "PBE0-D3(BJ) against ωB97M-V": {"on_each_member's_sign": {"agree": 29, "disagree": 0, "too_close_to_tell": 1}, "on_each_pair's_order": {"agree": 404, "disagree": 1, "too_close_to_tell": 30}, "mean_difference": 1.26, "mean_absolute_difference_as_percent_of_the_mean_size": 5.6, "mean_absolute_difference_in_changes_between_members_as_percent_of_their_mean_size": 9.2}, "r²SCAN-D4 against ωB97M-V": {"on_each_member's_sign": {"agree": 29, "disagree": 0, "too_close_to_tell": 1}, "on_each_pair's_order": {"agree": 409, "disagree": 1, "too_close_to_tell": 25}, "mean_difference": 1.27, "mean_absolute_difference_as_percent_of_the_mean_size": 5.4, "mean_absolute_difference_in_changes_between_members_as_percent_of_their_mean_size": 9.4}}}]}